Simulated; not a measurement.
{"series": "The 180° wall on (10-10), the zigzag inversion boundary IDB*, in AlN, with Ti in place of Al, with a charge of +1, at (0.333, 0.667, 0) of the non-polar parent's cell", "what_changes": "the cell's width", "about": "These values are gathered from the members' own records, and the series may have further members that aren't given here. A pair of members is compared in the methods that have both. The methods disagree on it if two put it in opposite orders, each by more than any stated margin, and it's otherwise too close to tell if one is within that margin. Signs are counted likewise. A percentage is null where the mean size is within the margin. Agreement between methods doesn't show that they're right.", "quantities": [{"quantity": "the defect's binding energy to the wall, in eV", "methods_and_checks": ["Plane-wave PAW DFT at 0 K in the DFT code. The structures are r²SCAN+rVV10's, and the other methods are single points on those, scaled to their own lattices. No measured binding energy was found. In cells of 1.5 to 2.25 times the area, those of 54 cases in wurtzites changed on average by 7% of their mean size (one more took another form), three in PbTiO₃ by 27% and nine in HfO₂ by 23%."], "members": [{"member": "one defect to 93 Å²", "r²SCAN+rVV10": 0.061, "r²SCAN": 0.061, "PBEsol": 0.071, "LDA": 0.07, "HSE06": 0.07}, {"member": "one defect to 185 Å²", "r²SCAN+rVV10": 0.061, "r²SCAN": 0.061, "PBEsol": 0.072, "LDA": 0.07, "HSE06": 0.07}], "agreement": {"margin": 0.02, "all methods": {"on_each_member's_sign": {"agree": 2, "disagree": 0}, "on_each_pair's_order": {"agree": 0, "disagree": 0, "too_close_to_tell": 1}}, "r²SCAN against r²SCAN+rVV10": {"on_each_member's_sign": {"agree": 2, "disagree": 0}, "on_each_pair's_order": {"agree": 0, "disagree": 0, "too_close_to_tell": 1}, "mean_difference": 0.0, "mean_absolute_difference_as_percent_of_the_mean_size": 0.0, "mean_absolute_difference_in_changes_between_members_as_percent_of_their_mean_size": null}, "PBEsol against r²SCAN+rVV10": {"on_each_member's_sign": {"agree": 2, "disagree": 0}, "on_each_pair's_order": {"agree": 0, "disagree": 0, "too_close_to_tell": 1}, "mean_difference": 0.0105, "mean_absolute_difference_as_percent_of_the_mean_size": 17.2, "mean_absolute_difference_in_changes_between_members_as_percent_of_their_mean_size": null}, "LDA against r²SCAN+rVV10": {"on_each_member's_sign": {"agree": 2, "disagree": 0}, "on_each_pair's_order": {"agree": 0, "disagree": 0, "too_close_to_tell": 1}, "mean_difference": 0.009, "mean_absolute_difference_as_percent_of_the_mean_size": 14.8, "mean_absolute_difference_in_changes_between_members_as_percent_of_their_mean_size": null}, "HSE06 against r²SCAN+rVV10": {"on_each_member's_sign": {"agree": 2, "disagree": 0}, "on_each_pair's_order": {"agree": 0, "disagree": 0, "too_close_to_tell": 1}, "mean_difference": 0.009, "mean_absolute_difference_as_percent_of_the_mean_size": 14.8, "mean_absolute_difference_in_changes_between_members_as_percent_of_their_mean_size": null}}}, {"quantity": "the barrier of the step through the defect, as the mean of its two directions, less the clean wall's, in eV", "methods_and_checks": ["Plane-wave PAW DFT at 0 K in the DFT code. The structures are r²SCAN+rVV10's, and the other methods are single points on those, scaled to their own lattices. These barriers are for a periodic cell, and none has been checked against a measurement. In AlN eight defects' effects on one changed by 100% of their mean size, on average, in a cell of twice the area. The wall was held flat, so that all the rows of atoms in one plane reverse together. A wall that moves row by row meets lower barriers."], "members": [{"member": "one defect to 93 Å²", "r²SCAN+rVV10": -0.272, "r²SCAN": -0.267, "PBEsol": -0.245, "LDA": -0.271, "HSE06": -0.255}, {"member": "one defect to 185 Å²", "r²SCAN+rVV10": -0.454, "r²SCAN": -0.45, "PBEsol": -0.422, "LDA": -0.448, "HSE06": -0.453}], "agreement": {"margin": 0.02, "all methods": {"on_each_member's_sign": {"agree": 2, "disagree": 0}, "on_each_pair's_order": {"agree": 1, "disagree": 0}}, "r²SCAN against r²SCAN+rVV10": {"on_each_member's_sign": {"agree": 2, "disagree": 0}, "on_each_pair's_order": {"agree": 1, "disagree": 0}, "mean_difference": 0.0045, "mean_absolute_difference_as_percent_of_the_mean_size": 1.2, "mean_absolute_difference_in_changes_between_members_as_percent_of_their_mean_size": 0.5}, "PBEsol against r²SCAN+rVV10": {"on_each_member's_sign": {"agree": 2, "disagree": 0}, "on_each_pair's_order": {"agree": 1, "disagree": 0}, "mean_difference": 0.0295, "mean_absolute_difference_as_percent_of_the_mean_size": 8.1, "mean_absolute_difference_in_changes_between_members_as_percent_of_their_mean_size": 2.7}, "LDA against r²SCAN+rVV10": {"on_each_member's_sign": {"agree": 2, "disagree": 0}, "on_each_pair's_order": {"agree": 1, "disagree": 0}, "mean_difference": 0.0035, "mean_absolute_difference_as_percent_of_the_mean_size": 1.0, "mean_absolute_difference_in_changes_between_members_as_percent_of_their_mean_size": 2.7}, "HSE06 against r²SCAN+rVV10": {"on_each_member's_sign": {"agree": 2, "disagree": 0}, "on_each_pair's_order": {"agree": 1, "disagree": 0}, "mean_difference": 0.009, "mean_absolute_difference_as_percent_of_the_mean_size": 2.5, "mean_absolute_difference_in_changes_between_members_as_percent_of_their_mean_size": 8.8}}}, {"quantity": "the highest climb to pass the defect, in the harder direction, less the clean wall's barrier, in eV", "methods_and_checks": ["Plane-wave PAW DFT at 0 K in the DFT code. The structures are r²SCAN+rVV10's, and the other methods are single points on those, scaled to their own lattices. These barriers are for a periodic cell, and none has been checked against a measurement. In AlN eight defects' effects on one changed by 100% of their mean size, on average, in a cell of twice the area. The wall was held flat, so that all the rows of atoms in one plane reverse together. A wall that moves row by row meets lower barriers."], "members": [{"member": "one defect to 93 Å²", "r²SCAN+rVV10": 0.116, "r²SCAN": 0.116, "PBEsol": 0.115, "LDA": 0.116, "HSE06": 0.121}, {"member": "one defect to 185 Å²", "r²SCAN+rVV10": 0.065, "r²SCAN": 0.063, "PBEsol": 0.072, "LDA": 0.071, "HSE06": 0.07}], "agreement": {"margin": 0.02, "all methods": {"on_each_member's_sign": {"agree": 2, "disagree": 0}, "on_each_pair's_order": {"agree": 1, "disagree": 0}}, "r²SCAN against r²SCAN+rVV10": {"on_each_member's_sign": {"agree": 2, "disagree": 0}, "on_each_pair's_order": {"agree": 1, "disagree": 0}, "mean_difference": -0.001, "mean_absolute_difference_as_percent_of_the_mean_size": 1.1, "mean_absolute_difference_in_changes_between_members_as_percent_of_their_mean_size": 3.9}, "PBEsol against r²SCAN+rVV10": {"on_each_member's_sign": {"agree": 2, "disagree": 0}, "on_each_pair's_order": {"agree": 1, "disagree": 0}, "mean_difference": 0.003, "mean_absolute_difference_as_percent_of_the_mean_size": 4.4, "mean_absolute_difference_in_changes_between_members_as_percent_of_their_mean_size": 15.7}, "LDA against r²SCAN+rVV10": {"on_each_member's_sign": {"agree": 2, "disagree": 0}, "on_each_pair's_order": {"agree": 1, "disagree": 0}, "mean_difference": 0.003, "mean_absolute_difference_as_percent_of_the_mean_size": 3.3, "mean_absolute_difference_in_changes_between_members_as_percent_of_their_mean_size": 11.8}, "HSE06 against r²SCAN+rVV10": {"on_each_member's_sign": {"agree": 2, "disagree": 0}, "on_each_pair's_order": {"agree": 1, "disagree": 0}, "mean_difference": 0.005, "mean_absolute_difference_as_percent_of_the_mean_size": 5.5, "mean_absolute_difference_in_changes_between_members_as_percent_of_their_mean_size": 0.0}}}]}